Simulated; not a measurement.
{"formula": "Cs2YAgAt6", "space_group": "Fm-3m", "property": "electric field gradients and quadrupole couplings", "method": {"name": "r²SCAN+rVV10", "program": "dft", "known_error": "In our tests on 74 crystals, 83 quadrupole couplings of various elements lay typically 10% from the measured ones, and within 25% four times in five, though small ones can be far off."}, "notes": ["The gradients are for atoms at rest. Vzz is the tensor's principal value of largest size.", "Spin–orbit coupling is left out, which can move the gradients at and beside At. In our tests it moved some heavy elements' by next to nothing, and Bi's in Bi₂Se₃ by over half.", "We haven't compared a gradient at At with measurement, so the known error doesn't cover it.", "The remaining notes are on the crystal's structure and ground state.", "Nearly all the compounds of At from which the hull is built are copies of like elements' compounds, so a missing competing phase is likelier than usual.", "Spin–orbit coupling, left out unless a result names it, is strong in At. In our r²SCAN tests it raised four astatides' formation energies by 0.2 eV per At atom, lowered KAtF₄'s by as much, and narrowed the astatides' gaps by up to 0.9 eV.", "The gap in r²SCAN+rVV10 is typically 20 to 30% too narrow, by our tests.", "With spin–orbit coupling a gap in r²SCAN+rVV10 is usually too narrow, so it needn't be nearer the real one than the gap without."], "structure": {"cell": {"a": 12.285}, "sites": [["Cs", "8c", 0.25, 0.25, 0.25], ["Y", "4a", 0, 0, 0], ["Ag", "4b", 0.5, 0.5, 0.5], ["At", "24e", 0.2516, 0, 0]], "relaxed_in": "r²SCAN+rVV10", "starting_structure": "a guess, made by putting other elements into another crystal's structure, with its cell estimated from like compounds, by learned potentials and a fit to DFT's volumes"}, "values": {"sites": {"Cs": {"Vzz_1e21_V_per_m2": 0.0}, "Y": {"Vzz_1e21_V_per_m2": 0.0}, "Ag": {"Vzz_1e21_V_per_m2": 0.0}, "At": {"Vzz_1e21_V_per_m2": 50.9, "asymmetry": 0.0, "Vzz_axis": "along ⟨100⟩ (along its bonds to Ag and Y)"}}}, "ground_state": {"method": "r²SCAN+rVV10", "program": "dft", "energy_above_hull_meV_per_atom": 34, "magnetic_order": "none"}, "notes_on_the_results": {"notes": ["Among the atoms of At, Vzz lies along 3 different directions.", "By Löwdin's projections, At's p orbital along the axis of Vzz holds 1.69 electrons, and the two across it 1.84 each on average. These counts move charge from anions to cations, so they compare only between sites with like neighbours, and to about 0.03 electron. In our tests an imbalance of under 0.2 electron followed the gradient poorly."]}, "run_times": {"this_property": ["r²SCAN+rVV10 single point with electric field gradients (10 atoms, 5×5×5 k-mesh): 35 s on 4 vCPUs (Intel Xeon).", "r²SCAN+rVV10 single point (10 atoms, 5×5×5 k-mesh): 45 s on 4 vCPUs (Intel Xeon).", "Together these used 5.3 vCPU-minutes."]}}